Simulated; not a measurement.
{"material": "Fm-3m Ba₂MgWO₆(110) on F-43m InP(110)", "family": "junctions of semiconductors and insulators", "design": {"substrate": "InP", "film": "Ba2MgWO6", "fit": 1}, "method": "One abrupt interface between two stoichiometric slabs in vacuum, at 0 K, with the film strained to the substrate. Indices are on the axes of each space group's standard setting. Each crystal was relaxed beforehand in r²SCAN+rVV10 in VASP. The learned potential PET-MAD ranked its faces and endings, and with D3 chose the arrangement, and but for magnetic metals and some other magnets set the film's thinning and inner displacements and each slab's far face, which DFT holds as they are. r²SCAN+rVV10 in our DFT code (PAW, 480 eV, dipole correction) relaxed up to 6 Å on each side of the interface, and the same atoms of each slab alone, for up to three pairs of endings. The values are those of the pair with the highest work of separation less the cost of its two cuts, which is the potential's less what the bare slabs gain in DFT. Band edges are those of the unstrained bulk crystals in HSE06, plus any spin–orbit shift from r²SCAN in VASP, lined up by the atoms' potentials in each slab's middle, and followed to the interface along any field there.", "check_against_measurements": {"summary": "The valence offsets were compared with published measurements on 103 pairs, whatever face was measured, and the conduction offsets on 40, many of them derived from measured gaps. They were 0.91 and 0.93 eV off (root mean square). Half of the valence offsets were within 0.38 eV, but 19 missed by over 1 eV, and the worst by 3.9 eV. Sorted afterwards, those with a face that is said to be made neutral by a partly filled plane, or with a warning of a field, did no better than predicting no change, and those with a gap of over 6 eV were about 1.2 eV off. The work and the dipole are unchecked. About a fifth of the library was added after this comparison: most of its magnets, ordered alloys and semimetals, every crystal of over 24 atoms, and those with Pr, Nd or a noble gas.", "properties": {"valence offset": {"bar": "missed, with a mean error in a change of 0.92 eV, against a bar of 0.35 and 1.76 for predicting no change", "least_change_taken_as_resolved": "0.95 eV"}, "conduction offset": {"bar": "missed, with a mean error in a change of 0.70 eV, against a bar of 0.35 and 1.42 for predicting no change", "least_change_taken_as_resolved": "0.95 eV"}}}, "known_limit": "Our DFT code often warns that a k-mesh, which is shifted off Γ, lacks the crystal's symmetry. For 107 bulk crystals with that warning, the HSE06 gaps were within 0.1 eV of VASP's. Its effect on the slabs is untested.", "warnings": ["Nothing tests how far the two crystals would react in time, or whether this interface could be grown. Other faces, endings or oxygen contents can give very different values."], "caution": "Some of these results are doubtful; see the notes after them.", "substrate": {"formula": "InP", "space_group": "F-43m", "lattice_lengths_A": [5.886, 5.886, 5.886], "face": "(110)", "cells_in_the_ending": 1, "outer_planes_before_relaxing": "InP, InP at 2.1 Å", "on_the_relaxed_bare_face": "each element's outermost atom lies at a depth of 0.0 Å for P and 0.7 Å for In", "hse06_gap_eV": 1.38, "r2scan_rvv10_gap_without_spin_orbit_coupling_eV": 1.06, "spin_orbit_coupling_included": true, "bare_ionisation_energy_eV": 5.62, "bare_electron_affinity_eV": 4.23}, "film": {"formula": "Ba2MgWO6", "space_group": "Fm-3m", "lattice_lengths_A": [8.076, 8.076, 8.076], "face": "(110)", "cells_in_the_ending": 1, "outer_planes_before_relaxing": "O₂, Ba₂MgWO₂ at 1.4 Å, O₄ at 2.8 Å (the cut goes through a plane of O₄, and leaves it partly filled, with O₂)", "on_the_relaxed_bare_face": "each element's outermost atom lies at a depth of 0.0 Å for O, 1.1 Å for W, 1.3 Å for Ba and 1.6 Å for Mg", "note": "The lattice lengths are the unstrained crystal's, and the bare levels the strained film's.", "hse06_gap_eV": 4.29, "r2scan_rvv10_gap_without_spin_orbit_coupling_eV": 3.31, "spin_orbit_coupling_included": true, "bare_ionisation_energy_eV": 7.07, "bare_electron_affinity_eV": 2.78}, "fit": "1 cell of Ba₂MgWO₆(110) on 2 of InP(110), with [1-10] along [001], in 49.0 Å² and 114 atoms; the film is strained by +3.1% and +3.1% in the plane and −1.5% along its normal", "values": {"valence_offset_eV": -2.43, "conduction_offset_eV": 0.48, "work_of_separation_J_per_m2": 0.7, "shortest_distance_across_A": 2.16, "interface_dipole_eV": -0.98, "alignment": "straddling (type I), with the lower conduction edge in InP and the higher valence edge in InP"}, "standard_errors": {}, "definitions": {"valence_offset_eV": "The film's valence edge less the substrate's.", "conduction_offset_eV": "The film's conduction edge less the substrate's.", "work_of_separation_J_per_m2": "The energy to part the interface into two relaxed slabs, with the film still strained.", "shortest_distance_across_A": "The shortest distance between an atom of the substrate and one of the film.", "interface_dipole_eV": "How far joining raises the film's levels against the substrate's, from where a common vacuum level puts them."}, "search": ["the learned potential PET-MAD, with D3's dispersion, relaxed 32 placings, and has a work of separation of 0.73 J/m² for this one", "InP ends, before relaxing and in one cell of its face, in InP, InP at 2.1 Å", "Ba₂MgWO₆ ends, before relaxing and in one cell of its face, in O₂, Ba₂MgWO₂ at 1.4 Å, O₄ at 2.8 Å (the cut goes through a plane of O₄, and leaves it partly filled, with O₂)"], "other_endings": [], "bonding": "shortest distance across 2.16 Å (O–In, the film's atom first); contacts within 1.17 times their covalent radii and 0.7 Å of both atoms' shortest: O–In 2.0 per nm² at 2.16 Å, Ba–P 4.1 per nm² at 3.27 Å", "structure": {"cell_A": [[0.0, 5.886, 0.0], [-8.324, 0.0, 0.0], [0.0, 0.0, 56.0]], "symbols": "In P In P In P In P In P In P In P In P In P In P In P In P In P In P In P In P In P In P In P In P In P In P O O Ba Ba Mg W O O O O O O Ba Ba Mg W O O O O O O Ba Ba Mg W O O O O O O Ba Ba Mg W O O O O O O Ba Ba Mg W O O O O O O Ba Ba Mg W O O O O O O Ba Ba Mg W O O O O", "substrate_atoms": 44, "positions_from_the_learned_potential_A": [[-4.16, 5.47, 7.4], [-2.08, 4.23, 6.74], [-2.08, 2.93, 8.96], [-4.16, 1.47, 9.06], [-4.16, 5.87, 11.15], [-2.08, 4.38, 11.09], [-2.08, 2.94, 13.2], [-4.16, 1.47, 13.2], [-4.16, 0.0, 15.28], [-2.08, 4.41, 15.28], [-2.08, 2.94, 17.36], [-4.16, 1.47, 17.36], [-4.16, 0.0, 19.44], [-2.08, 4.41, 19.44], [-2.08, 2.94, 21.52], [-4.16, 1.47, 21.52], [-4.16, 0.02, 23.63], [-2.1, 4.39, 23.61], [-2.14, 2.93, 25.73], [-4.16, 1.4, 25.79], [-4.16, 5.58, 27.74], [-1.98, 4.26, 27.87], [-0.0, 5.47, 7.4], [-6.24, 4.23, 6.74], [-6.24, 2.93, 8.96], [-8.32, 1.47, 9.06], [-8.32, 5.87, 11.15], [-6.24, 4.38, 11.09], [-6.24, 2.94, 13.2], [0.0, 1.47, 13.2], [0.0, 0.0, 15.28], [-6.24, 4.41, 15.28], [-6.24, 2.94, 17.36], [0.0, 1.47, 17.36], [0.0, 0.0, 19.44], [-6.24, 4.41, 19.44], [-6.24, 2.94, 21.52], [0.0, 1.47, 21.52], [-8.32, 5.84, 23.54], [-6.22, 4.39, 23.62], [-6.19, 2.93, 25.74], [-8.32, 1.55, 25.53], [-0.01, 5.55, 27.13], [-6.35, 4.28, 27.88], [-4.13, 0.25, 49.26], [-4.13, 3.08, 49.26], [-5.97, 4.61, 47.99], [-2.29, 4.61, 47.99], [-8.3, 1.67, 47.68], [-4.13, 1.66, 48.16], [-2.11, 1.66, 47.98], [-6.15, 1.66, 47.98], [-4.13, 3.07, 46.62], [-4.13, 0.26, 46.62], [-8.29, 3.28, 46.62], [-8.29, 0.05, 46.62], [-2.15, 1.67, 45.23], [-6.11, 1.67, 45.23], [-4.13, 4.61, 45.2], [-8.29, 4.61, 45.18], [-6.35, 4.6, 45.19], [-1.9, 4.61, 45.19], [-8.29, 0.11, 43.85], [-8.3, 3.23, 43.85], [-4.14, 0.28, 43.75], [-4.12, 3.05, 43.75], [-6.2, 4.61, 42.39], [-2.06, 4.61, 42.39], [-8.29, 1.67, 42.39], [-4.13, 1.67, 42.39], [-2.18, 1.68, 42.39], [-6.07, 1.65, 42.39], [-4.13, 3.05, 41.03], [-4.14, 0.28, 41.03], [-8.3, 3.23, 40.93], [-8.28, 0.1, 40.93], [-2.04, 1.67, 39.58], [-6.22, 1.67, 39.58], [-4.13, 4.61, 39.58], [-8.29, 4.61, 39.58], [-6.35, 4.62, 39.57], [-1.91, 4.59, 39.58], [-8.29, 0.11, 38.22], [-8.3, 3.23, 38.22], [-4.14, 0.28, 38.12], [-4.12, 3.05, 38.12], [-6.2, 4.61, 36.76], [-2.06, 4.61, 36.76], [-8.29, 1.67, 36.76], [-4.13, 1.67, 36.76], [-2.18, 1.68, 36.76], [-6.07, 1.65, 36.76], [-4.13, 3.05, 35.41], [-4.14, 0.28, 35.4], [-8.29, 3.21, 35.24], [-8.29, 0.11, 35.26], [-2.12, 1.65, 33.93], [-6.14, 1.66, 33.93], [-4.13, 4.61, 33.94], [-8.29, 4.61, 33.94], [-6.36, 4.61, 33.94], [-1.91, 4.61, 33.94], [-8.3, 0.08, 32.52], [-8.3, 3.31, 32.49], [-4.13, 0.22, 32.47], [-4.13, 3.02, 32.55], [-6.04, 4.63, 31.13], [-2.22, 4.63, 31.13], [-8.28, 1.69, 31.43], [-4.13, 1.72, 31.05], [-2.13, 1.66, 31.18], [-6.13, 1.67, 31.2], [-4.14, 3.11, 29.94], [-4.14, 0.32, 29.78]], "relaxed_positions_A": [[-4.16, 5.47, 7.4], [-2.08, 4.23, 6.74], [-2.08, 2.93, 8.96], [-4.16, 1.47, 9.06], [-4.16, 5.87, 11.15], [-2.08, 4.38, 11.09], [-2.08, 2.94, 13.2], [-4.16, 1.47, 13.2], [-4.16, 0.0, 15.28], [-2.08, 4.41, 15.28], [-2.08, 2.94, 17.36], [-4.16, 1.47, 17.36], [-4.16, 0.0, 19.44], [-2.08, 4.41, 19.44], [-2.08, 2.94, 21.52], [-4.16, 1.47, 21.52], [-4.16, 0.03, 23.64], [-2.1, 4.4, 23.62], [-2.12, 2.94, 25.74], [-4.16, 1.42, 25.8], [-4.15, 5.57, 27.72], [-1.97, 4.27, 27.9], [-0.0, 5.47, 7.4], [-6.24, 4.23, 6.74], [-6.24, 2.93, 8.96], [-8.32, 1.47, 9.06], [-8.32, 5.87, 11.15], [-6.24, 4.38, 11.09], [-6.24, 2.94, 13.2], [0.0, 1.47, 13.2], [0.0, 0.0, 15.28], [-6.24, 4.41, 15.28], [-6.24, 2.94, 17.36], [0.0, 1.47, 17.36], [0.0, 0.0, 19.44], [-6.24, 4.41, 19.44], [-6.24, 2.94, 21.52], [0.0, 1.47, 21.52], [-8.32, 5.84, 23.54], [-6.21, 4.4, 23.62], [-6.2, 2.94, 25.74], [-8.32, 1.55, 25.54], [0.01, 5.58, 27.17], [-6.34, 4.27, 27.9], [-4.14, 0.23, 49.25], [-4.14, 3.06, 49.26], [-5.98, 4.59, 47.99], [-2.3, 4.59, 47.99], [-8.3, 1.65, 47.67], [-4.14, 1.65, 48.15], [-2.11, 1.65, 47.98], [-6.15, 1.65, 47.98], [-4.14, 3.06, 46.62], [-4.14, 0.24, 46.61], [-8.3, 3.26, 46.61], [-8.29, 0.03, 46.61], [-2.16, 1.65, 45.22], [-6.12, 1.65, 45.22], [-4.14, 4.59, 45.19], [-8.3, 4.59, 45.18], [-6.36, 4.59, 45.19], [-1.91, 4.6, 45.19], [-8.29, 0.09, 43.84], [-8.3, 3.21, 43.84], [-4.15, 0.27, 43.74], [-4.13, 3.03, 43.74], [-6.21, 4.59, 42.38], [-2.06, 4.59, 42.39], [-8.3, 1.65, 42.39], [-4.14, 1.65, 42.38], [-2.19, 1.66, 42.38], [-6.08, 1.64, 42.39], [-4.13, 3.03, 41.03], [-4.14, 0.27, 41.03], [-8.31, 3.21, 40.93], [-8.29, 0.09, 40.93], [-2.05, 1.65, 39.57], [-6.23, 1.65, 39.57], [-4.14, 4.59, 39.57], [-8.3, 4.59, 39.57], [-6.35, 4.6, 39.57], [-1.92, 4.58, 39.57], [-8.29, 0.09, 38.22], [-8.3, 3.21, 38.21], [-4.15, 0.27, 38.12], [-4.13, 3.03, 38.12], [-6.21, 4.59, 36.76], [-2.06, 4.59, 36.76], [-8.3, 1.65, 36.76], [-4.14, 1.65, 36.76], [-2.19, 1.66, 36.76], [-6.08, 1.64, 36.76], [-4.13, 3.03, 35.4], [-4.14, 0.27, 35.4], [-8.3, 3.2, 35.25], [-8.3, 0.1, 35.26], [-2.13, 1.64, 33.92], [-6.14, 1.64, 33.92], [-4.14, 4.59, 33.93], [-8.3, 4.59, 33.94], [-6.36, 4.59, 33.95], [-1.91, 4.59, 33.95], [-8.3, 0.06, 32.51], [-8.3, 3.27, 32.5], [-4.14, 0.2, 32.48], [-4.14, 3.01, 32.56], [-6.05, 4.62, 31.14], [-2.22, 4.62, 31.14], [-8.29, 1.67, 31.41], [-4.14, 1.7, 31.04], [-2.14, 1.64, 31.18], [-6.14, 1.64, 31.19], [-4.14, 3.1, 29.94], [-4.14, 0.31, 29.78]], "largest_force_eV_per_A": 0.068}, "notes_on_the_results": {"warnings": ["In the slab of Ba₂MgWO₆, the elements' potentials have shifted from the bulk's by amounts that differ by 0.37 eV, and their mean places its edges.", "Ba₂MgWO₆'s bare levels, and so the dipole, are those of its partly filled plane, and may be far from a real surface's. So may the line-up, where the crystals hardly bond."]}, "run_times": ["structure search with the learned potential PET-MAD and D3 (114 atoms): 255 s on 16 vCPUs (AMD EPYC).", "r²SCAN+rVV10 potentials and edges of a bulk crystal in our DFT code, 2 runs (2 to 10 atoms): 13 to 14 s each on 16 vCPUs (AMD EPYC, Intel Xeon).", "HSE06 band edges of a bulk crystal in our DFT code, 2 runs (2 to 10 atoms): 14 to 19 s each on 16 vCPUs (AMD EPYC, Intel Xeon).", "r²SCAN+rVV10 relaxation of a slab in our DFT code, 3 runs (44 to 114 atoms): 31 to 449 s each on 16 vCPUs (AMD EPYC, Intel Xeon).", "r²SCAN+rVV10 single point of a slab in our DFT code, 3 runs (44 to 114 atoms): 35 to 225 s each on 16 vCPUs (AMD EPYC, Intel Xeon)."]}